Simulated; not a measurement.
{"material": "Pm-3m ScRh₃(100) on P4₂/nmc ZrO₂(001)", "family": "metals on semiconductors and insulators", "design": {"substrate": "ZrO2 P4_2/nmc", "film": "ScRh3", "fit": 1}, "method": "One abrupt interface between two stoichiometric slabs in vacuum, at 0 K, with the film strained to the substrate. Indices are on the axes of each space group's standard setting. Each crystal was relaxed beforehand in r²SCAN+rVV10 in VASP. The learned potential PET-MAD ranked its faces and endings, and with D3 chose the arrangement, and but for magnetic metals and some other magnets set the film's thinning and inner displacements and each slab's far face, which DFT holds as they are. r²SCAN+rVV10 in our DFT code (PAW, 480 eV, dipole correction) relaxed up to 6 Å on each side of the interface, and the same atoms of each slab alone, for up to three pairs of endings. The values are those of the pair with the highest work of separation less the cost of its two cuts, which is the potential's less what the bare slabs gain in DFT. Band edges are those of the unstrained bulk crystals in HSE06, plus any spin–orbit shift from r²SCAN in VASP, lined up by the atoms' potentials in each slab's middle, and followed to the interface along any field there.", "check_against_measurements": {"summary": "The barriers were compared with published measurements on 249 pairs, whatever face was measured and with a pair's two barriers related by its measured gap, and were 0.45 eV off for electrons and 0.53 for holes (root mean square), with the largest misses on wide gaps. Their differences between two substrates under one metal beat predicting none, though for electrons only narrowly without the gaps of over 5 eV, but those between two metals on one substrate didn't: they were 0.44 eV off against 0.38, though 70% of those measured at 0.2 eV or more had the right sign. The works were compared with those of 62 pairs, mostly from liquid drops on ceramics or glass and then raised by 28% (the median by which the solid metals' calculated surface energies exceed their liquids' measured surface tensions), and were 0.76 J/m² too high on average, most of all on nitrides, SiC and diamond, and their differences were worse than predicting none (1.04 against 0.54 J/m²). The dipole is unchecked. Where two metals' barriers were calculated to differ by 0.65 eV or more, the measured difference was typically a third of that, so a ranking of metals is the calculation's, and may not hold in real contacts. The 25 electron barriers that were calculated at 0.6 eV or less, with 1.5 eV or more for holes, were 0.5 eV too low on average. About a fifth of the library was added after this comparison: most of its magnets, ordered alloys and semimetals, every crystal of over 24 atoms, and those with Pr, Nd or a noble gas. Eleven electron barriers with those metals, seven of them Cr's, were then 0.77 eV off, or 0.43 without Cr on BN, which was 2.2 eV too low. Three more were stopped unfinished.", "properties": {"electron barrier": {"bar": "missed, with an error in a change of substrate of 0.63 eV, against a bar of 0.40 and 1.31 for predicting no change", "least_change_taken_as_resolved": "0.65 eV"}, "hole barrier": {"bar": "missed, with an error in a change of substrate of 0.80 eV, against a bar of 0.40 and 1.71 for predicting no change", "least_change_taken_as_resolved": "0.8 eV"}}, "failed": {"a barrier's change between two metals on one substrate": "an error of 0.44 eV, against a bar of 0.40 and 0.38 for predicting no change", "work of separation": "an error in a change of 1.04 J/m², against a bar of 0.45 and 0.54 for predicting no change"}}, "known_limit": "Against measurements of liquid metals on crystals with a gap, this method's works of separation did worse than predicting no change. They are those of ideal, clean faces, and can be many times the measured ones, above all on diamond, SiC and nitrides.", "warnings": ["Nothing tests how far the two crystals would react in time, or whether this interface could be grown. Other faces, endings or oxygen contents can give very different values."], "caution": "Some of these results are doubtful; see the notes after them.", "substrate": {"formula": "ZrO2", "space_group": "P4_2/nmc", "lattice_lengths_A": [3.596, 3.596, 5.201], "face": "(001)", "cells_in_the_ending": 1, "outer_planes_before_relaxing": "O, Zr at 1.0 Å, O at 2.1 Å, O at 2.6 Å", "on_the_relaxed_bare_face": "each element's outermost atom lies at a depth of 0.0 Å for O and 0.9 Å for Zr", "hse06_gap_eV": 5.69, "r2scan_rvv10_gap_without_spin_orbit_coupling_eV": 4.58, "spin_orbit_coupling_included": true, "bare_ionisation_energy_eV": 8.89, "bare_electron_affinity_eV": 3.2}, "film": {"formula": "ScRh3", "space_group": "Pm-3m", "lattice_lengths_A": [3.891, 3.891, 3.891], "face": "(100)", "cells_in_the_ending": 1, "outer_planes_before_relaxing": "ScRh, Rh₂ at 1.9 Å", "on_the_relaxed_bare_face": "each element's outermost atom lies at a depth of 0.0 Å for Sc and 0.2 Å for Rh", "note": "The lattice lengths are the unstrained crystal's, and the bare levels the strained film's.", "bare_work_function_eV": 4.36}, "fit": "4 cells of ScRh₃(100) on 5 of ZrO₂(001), with [001] along [120], in 64.7 Å² and 153 atoms; the film is strained by +3.3% and +3.3% in the plane and −3.8% along its normal", "values": {"electron_barrier_eV": 0.82, "hole_barrier_eV": 4.87, "work_of_separation_J_per_m2": 2.34, "shortest_distance_across_A": 2.01, "interface_dipole_eV": 0.34}, "standard_errors": {}, "definitions": {"electron_barrier_eV": "The substrate's conduction edge less the Fermi level.", "hole_barrier_eV": "The Fermi level less the substrate's valence edge.", "work_of_separation_J_per_m2": "The energy to part the interface into two relaxed slabs, with the film still strained.", "shortest_distance_across_A": "The shortest distance between an atom of the substrate and one of the film.", "interface_dipole_eV": "How far joining raises the film's levels against the substrate's, from where a common vacuum level puts them."}, "search": ["the learned potential PET-MAD, with D3's dispersion, relaxed 32 placings of 2 pairs of endings, and has a work of separation of 2.37 J/m² for this one", "ZrO₂ ends, before relaxing and in one cell of its face, in O, Zr at 1.0 Å, O at 2.1 Å, O at 2.6 Å", "ScRh₃ ends, before relaxing and in one cell of its face, in ScRh, Rh₂ at 1.9 Å"], "other_endings": ["in the same DFT with ScRh₃ ending in Rh₂, ScRh at 1.9 Å, which ranks 0.65 J/m² behind: electron barrier 1.67 eV, hole barrier 4.02 eV, dipole +0.05 eV and work of separation 1.70 J/m², with a bare work function of 4.92 eV for ScRh₃ and Rh–O nearest across (its joined cell's furthest atom, of O, moved 0.46 Å)"], "bonding": "shortest distance across 2.01 Å (Sc–O, the film's atom first); contacts within 1.17 times their covalent radii and 0.7 Å of both atoms' shortest: Sc–O 9.3 per nm² at 2.01–2.21 Å, Rh–O 6.2 per nm² at 2.19–2.23 Å, Rh–Zr 6.2 per nm² at 2.67–2.87 Å", "structure": {"cell_A": [[3.596, 7.192, 0.0], [-7.192, 3.596, 0.0], [0.0, 0.0, 43.2]], "symbols": "O Zr O O Zr O O Zr O O Zr O O Zr O O Zr O O Zr O O Zr O O Zr O O Zr O O Zr O O Zr O O Zr O O Zr O O Zr O O Zr O O Zr O O Zr O O Zr O O Zr O O Zr O O Zr O O Zr O O Zr O O Zr O O Zr O O Zr O O Zr O O Zr O O Zr O O Zr O O Zr O O Zr O O Zr O O Zr O Rh Rh Sc Rh Rh Rh Sc Rh Rh Rh Sc Rh Rh Rh Sc Rh Rh Rh Sc Rh Rh Rh Sc Rh Rh Rh Sc Rh Rh Rh Sc Rh Rh Rh Sc Rh Rh Rh Sc Rh Rh Rh Sc Rh Rh Rh Sc Rh", "substrate_atoms": 105, "positions_from_the_learned_potential_A": [[-1.82, 3.6, 7.33], [-1.81, 5.4, 8.28], [-3.61, 5.4, 9.22], [-1.81, 3.6, 9.95], [-3.61, 3.6, 10.92], [-3.6, 5.4, 11.92], [-1.8, 3.6, 12.53], [-1.8, 5.39, 13.54], [-3.6, 5.39, 14.58], [-1.8, 3.6, 15.1], [-3.6, 3.6, 16.14], [-3.6, 5.39, 17.18], [-1.8, 3.6, 17.7], [-1.8, 5.39, 18.74], [-3.58, 5.37, 19.83], [-1.73, 3.59, 20.28], [-3.51, 3.65, 21.26], [-3.79, 5.32, 22.45], [-1.81, 3.61, 22.82], [-1.85, 5.33, 23.94], [-3.54, 5.73, 25.04], [-1.82, 7.2, 7.33], [-1.81, 9.0, 8.28], [-3.61, 9.0, 9.22], [-1.81, 7.2, 9.95], [-3.61, 7.19, 10.92], [-3.6, 8.99, 11.92], [-1.8, 7.19, 12.53], [-1.8, 8.99, 13.54], [-3.6, 8.99, 14.58], [-1.8, 7.19, 15.1], [-3.6, 7.19, 16.14], [-3.6, 8.99, 17.18], [-1.8, 7.19, 17.7], [-1.8, 8.99, 18.74], [-3.61, 9.05, 19.83], [-1.84, 7.23, 20.36], [-3.59, 7.22, 21.48], [-3.42, 9.12, 22.46], [-1.88, 7.13, 23.01], [-1.67, 8.84, 24.2], [-3.63, 8.73, 25.05], [-5.41, 3.6, 7.33], [-5.41, 5.4, 8.28], [-0.02, 1.81, 9.22], [-5.41, 3.6, 9.95], [3.58, 7.19, 10.92], [-0.01, 1.8, 11.92], [-5.4, 3.6, 12.53], [-5.39, 5.39, 13.54], [0.0, 1.8, 14.58], [-5.39, 3.6, 15.1], [0.0, 0.0, 16.14], [0.0, 1.8, 17.18], [-5.39, 3.6, 17.7], [-5.39, 5.39, 18.74], [0.01, 1.8, 19.83], [-5.4, 3.62, 20.47], [3.51, 7.19, 21.26], [0.16, 1.74, 22.47], [-5.39, 3.62, 24.51], [-5.51, 5.6, 24.2], [-0.35, 2.13, 25.07], [1.78, 3.6, 7.33], [1.78, 5.4, 8.28], [-0.02, 5.4, 9.22], [1.78, 3.6, 9.95], [-0.02, 3.6, 10.92], [-0.01, 5.4, 11.92], [1.8, 3.6, 12.53], [1.8, 5.39, 13.54], [0.0, 5.39, 14.58], [-5.39, 7.19, 15.1], [0.0, 3.6, 16.14], [0.0, 5.39, 17.18], [-5.39, 7.19, 17.7], [1.8, 5.39, 18.74], [0.0, 5.42, 19.79], [-5.35, 7.2, 20.36], [0.06, 3.61, 21.33], [-0.06, 5.41, 22.28], [1.84, 3.72, 23.0], [1.86, 5.5, 23.97], [-0.0, 5.45, 24.76], [1.78, 7.2, 7.33], [-1.81, 1.8, 8.28], [-3.61, 1.81, 9.22], [1.78, 7.2, 9.95], [-0.02, 7.19, 10.92], [-0.01, 8.99, 11.92], [1.8, 7.19, 12.53], [-1.8, 1.8, 13.54], [-3.6, 1.8, 14.58], [1.8, 7.19, 15.1], [0.0, 7.19, 16.14], [-3.6, 1.8, 17.18], [1.8, 7.19, 17.7], [-1.8, 1.8, 18.74], [-3.61, 1.85, 19.82], [1.74, 7.25, 20.28], [-0.06, 7.21, 21.33], [-0.17, 9.07, 22.46], [1.77, 7.19, 22.82], [-1.8, 1.81, 23.7], [0.36, 8.73, 25.08], [-2.69, 9.03, 35.87], [-1.8, 6.33, 35.87], [-3.59, 7.23, 34.11], [-0.9, 8.13, 34.14], [-2.7, 9.03, 32.24], [-1.8, 6.33, 32.25], [-3.59, 7.23, 30.4], [-0.89, 8.13, 30.36], [-2.67, 9.0, 28.52], [-1.81, 6.37, 28.5], [-3.59, 7.22, 26.54], [-0.94, 8.14, 26.7], [-4.49, 5.43, 35.87], [-3.6, 2.73, 35.87], [-5.39, 3.64, 34.11], [-2.69, 4.53, 34.14], [-4.49, 5.43, 32.24], [-3.6, 2.74, 32.25], [-5.39, 3.64, 30.39], [-2.71, 4.55, 30.38], [-4.52, 5.46, 28.52], [-3.58, 2.77, 28.52], [-5.39, 3.63, 26.73], [-2.66, 4.57, 26.68], [0.9, 7.23, 35.87], [1.8, 4.53, 35.87], [0.0, 5.44, 34.11], [2.7, 6.33, 34.14], [0.9, 7.23, 32.24], [1.8, 4.53, 32.25], [0.0, 5.44, 30.38], [2.71, 6.32, 30.38], [0.97, 7.21, 28.52], [1.82, 4.48, 28.5], [0.0, 5.43, 26.77], [2.67, 6.29, 26.68], [-0.89, 3.64, 35.87], [0.0, 0.93, 35.87], [-1.8, 1.84, 34.11], [0.9, 2.74, 34.14], [-0.9, 3.64, 32.24], [0.0, 0.94, 32.25], [-1.8, 1.84, 30.4], [0.9, 2.74, 30.36], [-0.96, 3.65, 28.52], [-0.01, 0.9, 28.52], [-1.79, 1.84, 26.72], [0.95, 2.73, 26.68]], "relaxed_positions_A": [[-1.82, 3.6, 7.33], [-1.81, 5.4, 8.28], [-3.61, 5.4, 9.22], [-1.81, 3.6, 9.95], [-3.61, 3.6, 10.92], [-3.6, 5.4, 11.92], [-1.8, 3.6, 12.53], [-1.8, 5.39, 13.54], [-3.6, 5.39, 14.58], [-1.8, 3.6, 15.1], [-3.6, 3.6, 16.14], [-3.6, 5.39, 17.18], [-1.8, 3.6, 17.7], [-1.8, 5.39, 18.74], [-3.58, 5.31, 19.77], [-1.72, 3.56, 20.27], [-3.5, 3.64, 21.26], [-3.74, 5.31, 22.42], [-1.78, 3.62, 22.81], [-1.87, 5.32, 23.99], [-3.59, 5.76, 25.01], [-1.82, 7.2, 7.33], [-1.81, 9.0, 8.28], [-3.61, 9.0, 9.22], [-1.81, 7.2, 9.95], [-3.61, 7.19, 10.92], [-3.6, 8.99, 11.92], [-1.8, 7.19, 12.53], [-1.8, 8.99, 13.54], [-3.6, 8.99, 14.58], [-1.8, 7.19, 15.1], [-3.6, 7.19, 16.14], [-3.6, 8.99, 17.18], [-1.8, 7.19, 17.7], [-1.8, 8.99, 18.74], [-3.61, 9.09, 19.77], [-1.86, 7.22, 20.33], [-3.6, 7.21, 21.53], [-3.45, 9.1, 22.42], [-1.84, 7.13, 22.98], [-1.64, 8.82, 24.23], [-3.6, 8.67, 25.01], [-5.41, 3.6, 7.33], [-5.41, 5.4, 8.28], [-0.02, 1.81, 9.22], [-5.41, 3.6, 9.95], [3.58, 7.19, 10.92], [-0.01, 1.8, 11.92], [-5.4, 3.6, 12.53], [-5.39, 5.39, 13.54], [0.0, 1.8, 14.58], [-5.39, 3.6, 15.1], [0.0, 0.0, 16.14], [0.0, 1.8, 17.18], [-5.39, 3.6, 17.7], [-5.39, 5.39, 18.74], [0.01, 1.77, 19.77], [-5.39, 3.61, 20.47], [3.49, 7.18, 21.26], [0.14, 1.73, 22.43], [-5.39, 3.62, 24.56], [-5.55, 5.6, 24.23], [-0.38, 2.13, 25.06], [1.78, 3.6, 7.33], [1.78, 5.4, 8.28], [-0.02, 5.4, 9.22], [1.78, 3.6, 9.95], [-0.02, 3.6, 10.92], [-0.01, 5.4, 11.92], [1.8, 3.6, 12.53], [1.8, 5.39, 13.54], [0.0, 5.39, 14.58], [-5.39, 7.19, 15.1], [0.0, 3.6, 16.14], [0.0, 5.39, 17.18], [-5.39, 7.19, 17.7], [1.8, 5.39, 18.74], [0.0, 5.4, 19.74], [-5.33, 7.19, 20.33], [0.09, 3.61, 21.36], [-0.01, 5.41, 22.23], [1.84, 3.69, 22.98], [1.87, 5.5, 24.0], [-0.0, 5.43, 24.74], [1.78, 7.2, 7.33], [-1.81, 1.8, 8.28], [-3.61, 1.81, 9.22], [1.78, 7.2, 9.95], [-0.02, 7.19, 10.92], [-0.01, 8.99, 11.92], [1.8, 7.19, 12.53], [-1.8, 1.8, 13.54], [-3.6, 1.8, 14.58], [1.8, 7.19, 15.1], [0.0, 7.19, 16.14], [-3.6, 1.8, 17.18], [1.8, 7.19, 17.7], [-1.8, 1.8, 18.74], [-3.61, 1.85, 19.77], [1.72, 7.25, 20.27], [-0.09, 7.21, 21.36], [-0.14, 9.08, 22.43], [1.78, 7.19, 22.81], [-1.8, 1.81, 23.69], [0.38, 8.71, 25.06], [-2.69, 9.02, 35.85], [-1.8, 6.32, 35.85], [-3.59, 7.22, 34.09], [-0.9, 8.12, 34.12], [-2.7, 9.02, 32.23], [-1.8, 6.32, 32.23], [-3.6, 7.22, 30.39], [-0.92, 8.12, 30.37], [-2.69, 8.99, 28.49], [-1.83, 6.36, 28.49], [-3.6, 7.22, 26.52], [-0.94, 8.12, 26.71], [-4.49, 5.42, 35.85], [-3.6, 2.72, 35.85], [-5.39, 3.63, 34.09], [-2.7, 4.52, 34.12], [-4.49, 5.42, 32.23], [-3.6, 2.73, 32.23], [-5.39, 3.62, 30.36], [-2.7, 4.52, 30.39], [-4.5, 5.45, 28.49], [-3.58, 2.74, 28.5], [-5.39, 3.62, 26.76], [-2.66, 4.56, 26.65], [0.9, 7.22, 35.85], [1.8, 4.52, 35.85], [0.0, 5.43, 34.09], [2.7, 6.32, 34.12], [0.9, 7.22, 32.23], [1.8, 4.52, 32.23], [0.0, 5.42, 30.35], [2.7, 6.32, 30.39], [0.98, 7.21, 28.49], [1.84, 4.48, 28.49], [-0.0, 5.42, 26.76], [2.66, 6.28, 26.65], [-0.89, 3.63, 35.85], [-0.0, 0.92, 35.85], [-1.8, 1.83, 34.09], [0.9, 2.73, 34.12], [-0.9, 3.63, 32.23], [-0.0, 0.93, 32.23], [-1.8, 1.83, 30.39], [0.92, 2.73, 30.37], [-0.98, 3.64, 28.49], [-0.01, 0.92, 28.5], [-1.8, 1.83, 26.7], [0.94, 2.73, 26.7]], "largest_force_eV_per_A": 0.06}, "notes_on_the_results": {"warnings": ["The joined cell has rearranged, moving an atom of O in ZrO₂ by 1.7 Å, and another search could end elsewhere.", "The crystals have begun to react or mix, and the values include that. These atoms have lost at least half of their shortest bonds to their own crystal, and are bonded to the other: 1 O of ZrO₂ (from Zr to Sc)."]}, "run_times": ["structure search with the learned potential PET-MAD and D3 (153 atoms): 232 s on 16 vCPUs (Intel Xeon).", "r²SCAN+rVV10 potentials and edges of a bulk crystal in our DFT code (6 atoms): 4 s on 16 vCPUs (AMD EPYC).", "HSE06 band edges of a bulk crystal in our DFT code (6 atoms): 6 s on 16 vCPUs (AMD EPYC).", "r²SCAN+rVV10 relaxation of a slab in our DFT code, 5 runs (48 to 153 atoms): 32 to 368 s each on 16 vCPUs (AMD EPYC).", "r²SCAN+rVV10 single point of a slab in our DFT code, 5 runs (48 to 153 atoms): 26 to 337 s each on 16 vCPUs (AMD EPYC)."]}